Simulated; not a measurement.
{"material": "Pm-3m CsCl(100) on Pnma BiCuS₂(001)", "family": "junctions of semiconductors and insulators", "design": {"substrate": "BiCuS2", "film": "CsCl", "fit": 1}, "method": "One abrupt interface between two stoichiometric slabs in vacuum, at 0 K, with the film strained to the substrate. Indices are on the axes of each space group's standard setting. Each crystal was relaxed beforehand in r²SCAN+rVV10 in VASP. The learned potential PET-MAD ranked its faces and endings, and with D3 chose the arrangement, and but for magnetic metals and some other magnets set the film's thinning and inner displacements and each slab's far face, which DFT holds as they are. r²SCAN+rVV10 in our DFT code (PAW, 480 eV, dipole correction) relaxed up to 6 Å on each side of the interface, and the same atoms of each slab alone, for up to three pairs of endings. The values are those of the pair with the highest work of separation less the cost of its two cuts, which is the potential's less what the bare slabs gain in DFT. Band edges are those of the unstrained bulk crystals in HSE06, plus any spin–orbit shift, lined up by the atoms' potentials in each slab's middle, and followed to the interface along any field there. The spin–orbit shifts of BiCuS₂ are HSE06's own, on that build. They're how far the whole zone's edges move, against the mean potential, when the coupling is turned on. The spin–orbit shifts of CsCl are from r²SCAN in VASP.", "check_against_measurements": {"summary": "The valence offsets were compared with published measurements on 103 pairs, whatever face was measured, and the conduction offsets on 40, many of them derived from measured gaps. They were 0.91 and 0.93 eV off (root mean square). Half of the valence offsets were within 0.38 eV, but 19 missed by over 1 eV, and the worst by 3.9 eV. Sorted afterwards, those with a face that is said to be made neutral by a partly filled plane, or with a warning of a field, did no better than predicting no change, and those with a gap of over 6 eV were about 1.2 eV off. The work and the dipole are unchecked. About a fifth of the library was added after this comparison: most of its magnets, ordered alloys and semimetals, every crystal of over 24 atoms, and those with Pr, Nd or a noble gas.", "properties": {"valence offset": {"bar": "missed, with a mean error in a change of 0.92 eV, against a bar of 0.35 and 1.76 for predicting no change", "least_change_taken_as_resolved": "0.95 eV"}, "conduction offset": {"bar": "missed, with a mean error in a change of 0.70 eV, against a bar of 0.35 and 1.42 for predicting no change", "least_change_taken_as_resolved": "0.95 eV"}}}, "warnings": ["Nothing tests how far the two crystals would react in time, or whether this interface could be grown. Other faces, endings or oxygen contents can give very different values."], "caution": "Some of these results are doubtful; see the notes after them.", "substrate": {"formula": "BiCuS2", "space_group": "Pnma", "lattice_lengths_A": [6.179, 3.892, 14.384], "face": "(001)", "cells_in_the_ending": 1, "outer_planes_before_relaxing": "CuS, S at 1.2 Å, Bi at 1.7 Å", "on_the_relaxed_bare_face": "each element's outermost atom lies at a depth of 0.0 Å for S, 0.7 Å for Cu and 1.7 Å for Bi", "hse06_gap_eV": 1.08, "r2scan_rvv10_gap_without_spin_orbit_coupling_eV": 0.73, "spin_orbit_coupling_included": true, "bare_ionisation_energy_eV": 6.01, "bare_electron_affinity_eV": 4.93}, "film": {"formula": "CsCl", "space_group": "Pm-3m", "lattice_lengths_A": [4.092, 4.092, 4.092], "face": "(100)", "cells_in_the_ending": 2, "outer_planes_before_relaxing": "Cl, Cs₂ at 2.0 Å", "on_the_relaxed_bare_face": "each element's outermost atom lies at a depth of 0.0 Å for Cl and 1.7 Å for Cs", "note": "The lattice lengths are the unstrained crystal's, and the bare levels the strained film's.", "hse06_gap_eV": 6.59, "r2scan_rvv10_gap_without_spin_orbit_coupling_eV": 5.82, "spin_orbit_coupling_included": true, "bare_ionisation_energy_eV": 8.53, "bare_electron_affinity_eV": 1.94}, "fit": "6 cells of CsCl(100) on 4 of BiCuS₂(001), with [001] along [010], in 96.2 Å² and 188 atoms; the film is strained by +0.7% and −4.9% in the plane and +1.1% along its normal", "values": {"valence_offset_eV": -2.78, "conduction_offset_eV": 2.72, "work_of_separation_J_per_m2": 0.23, "shortest_distance_across_A": 2.47, "interface_dipole_eV": -0.26, "alignment": "straddling (type I), with the lower conduction edge in BiCuS₂ and the higher valence edge in BiCuS₂"}, "standard_errors": {}, "definitions": {"valence_offset_eV": "The film's valence edge less the substrate's.", "conduction_offset_eV": "The film's conduction edge less the substrate's.", "work_of_separation_J_per_m2": "The energy to part the interface into two relaxed slabs, with the film still strained.", "shortest_distance_across_A": "The shortest distance between an atom of the substrate and one of the film.", "interface_dipole_eV": "How far joining raises the film's levels against the substrate's, from where a common vacuum level puts them."}, "search": ["the learned potential PET-MAD, with D3's dispersion, relaxed 32 placings of 2 pairs of endings, and has a work of separation of 0.21 J/m² for this one", "BiCuS₂ ends, before relaxing and in one cell of its face, in CuS, S at 1.2 Å, Bi at 1.7 Å", "CsCl(100) is made neutral by a partly filled outer plane, and ends, before relaxing and in 2 cells of its face, in Cl, Cs₂ at 2.0 Å"], "other_endings": ["in the same DFT with CsCl ending in Cs, Cl₂ at 2.0 Å, which ranks 0.02 J/m² behind: valence offset +0.65 eV, conduction offset +6.16 eV, dipole −0.77 eV and work of separation 0.15 J/m², with a bare ionisation energy of 4.59 eV for CsCl and Cs–S nearest across (its joined cell's furthest atom, of Cs, moved 0.49 Å)"], "bonding": "shortest distance across 2.47 Å (Cl–Cu, the film's atom first); contacts within 1.17 times their covalent radii and 0.7 Å of both atoms' shortest: Cl–Cu 2.1 per nm² at 2.47–2.54 Å, Cs–S 3.1 per nm² at 3.64–4.06 Å", "structure": {"cell_A": [[-7.784, 0.0, 0.0], [-3.892, -12.357, 0.0], [0.0, 0.0, 64.0]], "symbols": "S Cu S Bi Bi S Cu S S Cu S Bi Bi S Cu S S Cu S Bi Bi S Cu S S Cu S Bi Bi S Cu S S Cu S Bi Bi S Cu S S Cu S Bi Bi S Cu S S Cu S Bi Bi S Cu S S Cu S Bi Bi S Cu S S Cu S Bi Bi S Cu S S Cu S Bi Bi S Cu S S Cu S Bi Bi S Cu S S Cu S Bi Bi S Cu S S Cu S Bi Bi S Cu S S Cu S Bi Bi S Cu S S Cu S Bi Bi S Cu S S Cu S Bi Bi S Cu S Cl Cs Cs Cl Cl Cs Cs Cl Cl Cs Cs Cl Cl Cs Cs Cl Cl Cs Cs Cl Cl Cs Cs Cl Cl Cs Cs Cl Cl Cs Cs Cl Cl Cs Cs Cl Cl Cs Cs Cl Cl Cs Cs Cl Cl Cs Cs Cl Cl Cs Cs Cl Cl Cs Cs Cl Cl Cs Cs Cl", "substrate_atoms": 128, "positions_from_the_learned_potential_A": [[-4.86, -0.84, 7.46], [-4.86, -4.92, 8.16], [-6.81, -3.93, 8.64], [-6.81, -1.41, 9.16], [-4.87, -4.71, 11.14], [-4.86, -2.2, 11.62], [-6.81, -1.52, 12.68], [-6.81, -5.42, 12.79], [-6.81, -2.34, 14.81], [-6.81, -4.61, 14.92], [-4.86, -5.32, 15.97], [-4.86, -1.66, 16.51], [-6.81, -4.52, 18.29], [-6.81, -0.85, 18.82], [-4.86, -1.57, 19.87], [-4.86, -3.84, 19.98], [-4.86, -0.75, 22.0], [-4.86, -4.66, 22.12], [-6.81, -3.94, 23.17], [-6.81, -1.43, 23.7], [-4.86, -4.75, 25.48], [-4.86, -2.24, 26.01], [-6.81, -1.52, 27.06], [-6.81, -5.42, 27.18], [-6.81, -2.34, 29.19], [-6.81, -4.61, 29.31], [-4.88, -5.32, 30.34], [-4.87, -1.62, 30.82], [-6.83, -4.56, 32.78], [-6.79, -0.83, 33.22], [-4.79, -1.7, 33.76], [-4.86, -3.84, 34.42], [-0.97, -0.84, 7.46], [-8.75, -4.92, 8.16], [-2.92, -3.93, 8.64], [-2.92, -1.41, 9.16], [-8.76, -4.71, 11.14], [-0.97, -2.2, 11.62], [-2.92, -1.52, 12.68], [-2.92, -5.42, 12.79], [-2.92, -2.34, 14.81], [-2.92, -4.61, 14.92], [-8.76, -5.32, 15.97], [-0.97, -1.66, 16.51], [-2.92, -4.52, 18.29], [-2.92, -0.85, 18.82], [-0.97, -1.57, 19.87], [-8.76, -3.84, 19.98], [-0.97, -0.75, 22.0], [-8.76, -4.66, 22.12], [-2.92, -3.94, 23.17], [-2.92, -1.43, 23.7], [-8.76, -4.75, 25.48], [-0.97, -2.24, 26.01], [-2.92, -1.52, 27.06], [-2.92, -5.42, 27.18], [-2.92, -2.34, 29.19], [-2.92, -4.61, 29.31], [-8.75, -5.3, 30.35], [-0.97, -1.62, 30.92], [-2.95, -4.46, 32.64], [-2.75, -0.85, 33.54], [-0.77, -1.86, 34.23], [-8.86, -4.11, 34.41], [-4.86, -7.02, 7.46], [-4.86, -11.1, 8.16], [-6.81, -10.11, 8.64], [-6.81, -7.59, 9.16], [-4.87, -10.89, 11.14], [-4.86, -8.37, 11.62], [-6.81, -7.7, 12.68], [-6.81, -11.6, 12.79], [-6.81, -8.51, 14.81], [-6.81, -10.79, 14.92], [-4.86, -11.5, 15.97], [-4.86, -7.84, 16.51], [-6.81, -10.7, 18.29], [-6.81, -7.03, 18.82], [-4.86, -7.75, 19.87], [-4.86, -10.02, 19.98], [-4.86, -6.93, 22.0], [-4.86, -10.84, 22.12], [-6.81, -10.12, 23.17], [-6.81, -7.61, 23.7], [-4.86, -10.93, 25.48], [-4.86, -8.41, 26.01], [-6.81, -7.7, 27.06], [-6.81, -11.6, 27.18], [-6.81, -8.51, 29.19], [-6.81, -10.79, 29.31], [-4.88, -11.49, 30.34], [-4.86, -7.82, 30.93], [-6.77, -10.71, 32.94], [-6.66, -7.02, 33.48], [-4.65, -7.83, 34.29], [-4.78, -10.06, 34.54], [-8.76, -7.02, 7.46], [-8.75, -11.1, 8.16], [-10.7, -10.11, 8.64], [-2.92, -7.59, 9.16], [-8.76, -10.89, 11.14], [-8.76, -8.37, 11.62], [-2.92, -7.7, 12.68], [-10.7, -11.6, 12.79], [-2.92, -8.51, 14.81], [-10.7, -10.79, 14.92], [-8.76, -11.5, 15.97], [-8.76, -7.84, 16.51], [-10.7, -10.7, 18.29], [-2.92, -7.03, 18.82], [-8.76, -7.75, 19.87], [-8.76, -10.02, 19.98], [-8.76, -6.93, 22.0], [-8.76, -10.84, 22.12], [-10.7, -10.12, 23.17], [-2.92, -7.61, 23.7], [-8.76, -10.93, 25.48], [-8.76, -8.41, 26.01], [-2.92, -7.7, 27.06], [-10.7, -11.6, 27.18], [-2.92, -8.51, 29.19], [-10.7, -10.79, 29.31], [-8.75, -11.46, 30.39], [-8.75, -7.83, 30.8], [-10.76, -10.64, 32.69], [-2.91, -7.0, 33.05], [-8.7, -7.88, 33.68], [-8.89, -9.98, 34.39], [-3.55, -10.79, 56.54], [-1.6, -0.49, 54.79], [-5.49, -0.49, 54.8], [-3.55, -10.79, 52.63], [-7.44, -10.79, 52.79], [-1.6, -0.49, 50.65], [-5.49, -0.49, 50.65], [-3.55, -10.79, 48.58], [-7.44, -10.79, 48.58], [-1.6, -0.49, 46.51], [-5.49, -0.49, 46.51], [-3.55, -10.79, 44.44], [-7.44, -10.79, 44.44], [-1.6, -0.49, 42.38], [-5.49, -0.49, 42.38], [-3.5, -10.74, 40.3], [-7.46, -10.76, 40.48], [-1.57, -0.52, 38.57], [-5.45, -0.43, 38.35], [-7.21, -10.97, 36.8], [-3.55, -2.55, 56.54], [-5.5, -4.61, 54.79], [-1.6, -4.6, 54.8], [-3.55, -2.55, 52.63], [-7.44, -2.55, 52.79], [-5.49, -4.61, 50.65], [-1.6, -4.61, 50.65], [-3.55, -2.55, 48.58], [-7.44, -2.55, 48.58], [-5.49, -4.61, 46.51], [-1.6, -4.61, 46.51], [-3.55, -2.55, 44.44], [-7.44, -2.55, 44.44], [-5.49, -4.61, 42.38], [-1.6, -4.61, 42.38], [-3.58, -2.65, 40.2], [-7.42, -2.62, 40.36], [-5.59, -4.55, 37.94], [-1.69, -4.59, 37.95], [-7.49, -2.07, 36.49], [-7.45, -6.67, 56.54], [-9.39, -8.73, 54.79], [-5.49, -8.72, 54.8], [-7.44, -6.67, 52.63], [-3.55, -6.67, 52.79], [-9.39, -8.73, 50.65], [-5.49, -8.73, 50.65], [-7.44, -6.67, 48.58], [-3.55, -6.67, 48.58], [-9.39, -8.73, 46.51], [-5.49, -8.73, 46.51], [-7.44, -6.67, 44.44], [-3.55, -6.67, 44.44], [-9.39, -8.73, 42.38], [-5.49, -8.73, 42.38], [-7.5, -6.62, 40.06], [-3.54, -6.63, 40.26], [-9.38, -8.78, 38.01], [-5.48, -8.74, 38.34], [-3.76, -6.82, 36.35]], "relaxed_positions_A": [[-4.86, -0.84, 7.46], [-4.86, -4.92, 8.16], [-6.81, -3.93, 8.64], [-6.81, -1.41, 9.16], [-4.87, -4.71, 11.14], [-4.86, -2.2, 11.62], [-6.81, -1.52, 12.68], [-6.81, -5.42, 12.79], [-6.81, -2.34, 14.81], [-6.81, -4.61, 14.92], [-4.86, -5.32, 15.97], [-4.86, -1.66, 16.51], [-6.81, -4.52, 18.29], [-6.81, -0.85, 18.82], [-4.86, -1.57, 19.87], [-4.86, -3.84, 19.98], [-4.86, -0.75, 22.0], [-4.86, -4.66, 22.12], [-6.81, -3.94, 23.17], [-6.81, -1.43, 23.7], [-4.86, -4.75, 25.48], [-4.86, -2.24, 26.01], [-6.81, -1.52, 27.06], [-6.81, -5.42, 27.18], [-6.81, -2.34, 29.19], [-6.81, -4.61, 29.31], [-4.88, -5.32, 30.36], [-4.88, -1.62, 30.84], [-6.82, -4.55, 32.78], [-6.79, -0.83, 33.23], [-4.79, -1.7, 33.78], [-4.85, -3.84, 34.43], [-0.97, -0.84, 7.46], [-8.75, -4.92, 8.16], [-2.92, -3.93, 8.64], [-2.92, -1.41, 9.16], [-8.76, -4.71, 11.14], [-0.97, -2.2, 11.62], [-2.92, -1.52, 12.68], [-2.92, -5.42, 12.79], [-2.92, -2.34, 14.81], [-2.92, -4.61, 14.92], [-8.76, -5.32, 15.97], [-0.97, -1.66, 16.51], [-2.92, -4.52, 18.29], [-2.92, -0.85, 18.82], [-0.97, -1.57, 19.87], [-8.76, -3.84, 19.98], [-0.97, -0.75, 22.0], [-8.76, -4.66, 22.12], [-2.92, -3.94, 23.17], [-2.92, -1.43, 23.7], [-8.76, -4.75, 25.48], [-0.97, -2.24, 26.01], [-2.92, -1.52, 27.06], [-2.92, -5.42, 27.18], [-2.92, -2.34, 29.19], [-2.92, -4.61, 29.31], [-8.74, -5.3, 30.37], [-0.97, -1.63, 30.9], [-2.95, -4.47, 32.65], [-2.75, -0.85, 33.53], [-0.79, -1.84, 34.24], [-8.84, -4.09, 34.41], [-4.86, -7.02, 7.46], [-4.86, -11.1, 8.16], [-6.81, -10.11, 8.64], [-6.81, -7.59, 9.16], [-4.87, -10.89, 11.14], [-4.86, -8.37, 11.62], [-6.81, -7.7, 12.68], [-6.81, -11.6, 12.79], [-6.81, -8.51, 14.81], [-6.81, -10.79, 14.92], [-4.86, -11.5, 15.97], [-4.86, -7.84, 16.51], [-6.81, -10.7, 18.29], [-6.81, -7.03, 18.82], [-4.86, -7.75, 19.87], [-4.86, -10.02, 19.98], [-4.86, -6.93, 22.0], [-4.86, -10.84, 22.12], [-6.81, -10.12, 23.17], [-6.81, -7.61, 23.7], [-4.86, -10.93, 25.48], [-4.86, -8.41, 26.01], [-6.81, -7.7, 27.06], [-6.81, -11.6, 27.18], [-6.81, -8.51, 29.19], [-6.81, -10.79, 29.31], [-4.88, -11.49, 30.36], [-4.87, -7.83, 30.91], [-6.78, -10.71, 32.94], [-6.66, -7.02, 33.48], [-4.66, -7.83, 34.3], [-4.78, -10.06, 34.56], [-8.76, -7.02, 7.46], [-8.75, -11.1, 8.16], [-10.7, -10.11, 8.64], [-2.92, -7.59, 9.16], [-8.76, -10.89, 11.14], [-8.76, -8.37, 11.62], [-2.92, -7.7, 12.68], [-10.7, -11.6, 12.79], [-2.92, -8.51, 14.81], [-10.7, -10.79, 14.92], [-8.76, -11.5, 15.97], [-8.76, -7.84, 16.51], [-10.7, -10.7, 18.29], [-2.92, -7.03, 18.82], [-8.76, -7.75, 19.87], [-8.76, -10.02, 19.98], [-8.76, -6.93, 22.0], [-8.76, -10.84, 22.12], [-10.7, -10.12, 23.17], [-2.92, -7.61, 23.7], [-8.76, -10.93, 25.48], [-8.76, -8.41, 26.01], [-2.92, -7.7, 27.06], [-10.7, -11.6, 27.18], [-2.92, -8.51, 29.19], [-10.7, -10.79, 29.31], [-8.74, -11.46, 30.4], [-8.76, -7.83, 30.82], [-10.77, -10.65, 32.7], [-2.91, -7.01, 33.07], [-8.7, -7.85, 33.71], [-8.88, -9.97, 34.38], [-3.55, -10.79, 56.52], [-1.6, -0.49, 54.78], [-5.49, -0.49, 54.78], [-3.55, -10.79, 52.61], [-7.43, -10.79, 52.78], [-1.6, -0.49, 50.64], [-5.49, -0.49, 50.64], [-3.54, -10.79, 48.57], [-7.44, -10.79, 48.57], [-1.6, -0.49, 46.5], [-5.49, -0.49, 46.5], [-3.54, -10.79, 44.43], [-7.44, -10.79, 44.43], [-1.6, -0.49, 42.36], [-5.49, -0.49, 42.36], [-3.49, -10.74, 40.29], [-7.45, -10.76, 40.49], [-1.56, -0.51, 38.55], [-5.44, -0.44, 38.36], [-7.23, -10.97, 36.83], [-3.55, -2.55, 56.52], [-5.49, -4.61, 54.78], [-1.59, -4.6, 54.78], [-3.55, -2.55, 52.61], [-7.43, -2.55, 52.78], [-5.49, -4.61, 50.64], [-1.6, -4.61, 50.64], [-3.54, -2.55, 48.57], [-7.44, -2.55, 48.57], [-5.49, -4.61, 46.5], [-1.6, -4.61, 46.5], [-3.54, -2.55, 44.43], [-7.44, -2.55, 44.43], [-5.49, -4.61, 42.36], [-1.6, -4.61, 42.36], [-3.58, -2.64, 40.19], [-7.42, -2.62, 40.38], [-5.6, -4.54, 37.97], [-1.7, -4.59, 37.95], [-7.48, -2.1, 36.52], [-7.44, -6.67, 56.52], [-9.38, -8.73, 54.78], [-5.49, -8.72, 54.78], [-7.44, -6.67, 52.61], [-3.54, -6.67, 52.78], [-9.38, -8.73, 50.64], [-5.49, -8.73, 50.64], [-7.44, -6.67, 48.57], [-3.54, -6.67, 48.57], [-9.38, -8.73, 46.5], [-5.49, -8.73, 46.5], [-7.44, -6.67, 44.43], [-3.54, -6.67, 44.43], [-9.38, -8.73, 42.36], [-5.49, -8.73, 42.36], [-7.51, -6.62, 40.05], [-3.54, -6.63, 40.28], [-9.39, -8.78, 38.0], [-5.48, -8.76, 38.34], [-3.78, -6.82, 36.37]], "largest_force_eV_per_A": 0.038}, "notes_on_the_results": {"warnings": ["CsCl's bare levels, and so the dipole, are those of its partly filled plane, and may be far from a real surface's. So may the line-up, where the crystals hardly bond.", "The comparison with measurements had no search of the whole zone, and took every spin–orbit shift from r²SCAN, so it doesn't test how the edges of BiCuS₂ are found here."]}, "run_times": ["structure search with the learned potential PET-MAD and D3 (188 atoms): 242 s on 16 vCPUs (AMD EPYC).", "r²SCAN+rVV10 potentials and edges of a bulk crystal in our DFT code, 2 runs (2 to 16 atoms): 5 to 9 s each on 16 vCPUs (AMD EPYC).", "HSE06 band edges of a bulk crystal in our DFT code (16 atoms): 8 s on 60 vCPUs (AMD EPYC).", "HSE06 band edges of a bulk crystal in our DFT code (2 atoms): 5 s on 16 vCPUs (AMD EPYC).", "r²SCAN+rVV10 relaxation of a slab in our DFT code, 5 runs (60 to 188 atoms): 68 to 975 s each on 16 vCPUs (AMD EPYC, Intel Xeon).", "r²SCAN+rVV10 single point of a slab in our DFT code, 5 runs (60 to 188 atoms): 36 to 790 s each on 16 vCPUs (AMD EPYC, Intel Xeon).", "HSE06 band edges of BiCuS₂, at listed points and over the zone, in our DFT code (16 atoms): 25 s on 16 vCPUs (AMD EPYC).", "HSE06 band edges of BiCuS₂ over the zone, without and with spin–orbit coupling, each started from r²SCAN, in our DFT code (16 atoms): 782 s on 16 vCPUs (Intel Xeon).", "HSE06 band edges of CsCl, at listed points and over the zone, in our DFT code (2 atoms): 7 s on 16 vCPUs (AMD EPYC)."]}